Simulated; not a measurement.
{"property": "how strain changes a point defect's energies", "host": "silicon", "formula": "Si", "defect": "Al on a site of Si paired with Se on a site of Si", "symbol": "Al_Si–Se_Si", "method": "Plane-wave PAW DFT, in a supercell of 256 sites with one k-point away from Γ, Gaussian smearing of 0.01 eV and no symmetry, at 0 K and without vibrations, dispersion or spin–orbit coupling. Each charge starts from its own lowest site, structure and spin, which a search of many sites, rebonded shapes and random moves had found in r²SCAN and HSE06, without strain and with an older build. HSE06 relaxed the atoms to 0.005 eV/Å without strain, and to 0.01 at each strain of the series. DD-r²SCAN and r²SCAN each moved the atoms again, without strain. Each method has its own lattice and elastic constants, and its cutoff's middle is 390 eV in HSE06, 450 eV in DD-r²SCAN and 450 eV in r²SCAN. DD-r²SCAN is a dielectric-dependent global hybrid on r²SCAN, whose 8.5% of exact exchange is the inverse of r²SCAN's optical permittivity. G₀W₀ gives only the slope of the host's gap, on r²SCAN's orbitals and lattice and among 6×6×6 k-points, and warned that its gap or screening isn't converged. Each relaxed cell was searched for lower electronic states, with an open shell's net spin held. A strained one starts from the unstrained structure and magnetic order, so another form may come lower under strain. Dipoles come from the stress less the perfect supercell's, averaged over the defect's own symmetry. Charged formation energies have Kumagai and Oba's correction, with r²SCAN's static permittivity and its slope in the strain. Their dipoles take the band edge's own slope, in place of the program's estimated offset.", "known_error": "Against measurements, and as a share of their mean size, HSE06 missed the volumes of 12 dopants in Si, Ge, GaAs and diamond by 20% on average, the pressure shifts of 16 levels in Si, Ge, GaAs and InP by 19%, and the traceless dipoles of 6 defects in Si and diamond by 26%, with every clear sign right. Most of those levels' shifts are largely the band's own. No other host was checked, and so no oxide or nitride.", "definitions": "Strain and stress are positive in tension. The conventional cell's a lies along x and its b in the plane of x and y, and tensors are listed as xx, yy, zz, yz, xz and xy. The elastic dipole is minus the formation energy's slope in the strain, with the atoms' chemical potentials fixed. The relaxation volume is that energy's slope in the pressure, where 1 Å³ is 6.24 meV/GPa. It's the crystal's change of volume at a fixed number of sites. An atom's listed neighbours are only its nearest, and may leave out bonds that are over about a tenth longer. A charged defect's values depend on where its electrons go, and have the Fermi level tied to the valence band's top unless they name the conduction band. Where a strain splits either edge, dipoles and slopes take its mean, while the series takes the highest valence state and the lowest conduction one. Under biaxial strain the crystal is a film on the named plane with a free face, and under uniaxial stress a bar along the named direction with free sides, both by linear elasticity. Slopes are for the printed orientation under each equivalent plane or direction. The series takes at each sign the one that lowers the energy most, as if the defect could turn. Each charge is oriented and turned by itself, so the difference of two charges' printed slopes needn't be a level's.", "notes": [], "host_crystal": {"space_group": "Fd-3m", "a_b_c_Å": {"HSE06": [5.439, 5.439, 5.439], "DD-r²SCAN": [5.438, 5.438, 5.438], "r²SCAN": [5.444, 5.444, 5.444]}, "volume_per_atom_Å3": {"HSE06": 20.11, "DD-r²SCAN": 20.1, "r²SCAN": 20.17}, "bulk_modulus_GPa": {"HSE06": 98, "DD-r²SCAN": 99, "r²SCAN": 97}, "elastic_constants_in_HSE06_GPa": {"C11": 169, "C12": 63, "C44": 81}, "band_gap_eV": {"HSE06": 1.14, "DD-r²SCAN": 1.13, "r²SCAN": 0.77}, "gap_under_pressure_meV_per_GPa": {"HSE06": -17.8, "DD-r²SCAN": -17.0, "r²SCAN": -17.7, "G₀W₀": -15.4}, "dipole_to_add_per_unit_charge_for_the_conduction_band_in_HSE06_eV": [-1.7, -1.7, -1.7, 0.0, 0.0, 0.0]}, "states": [{"charge": 1, "net_spin_μB": 0, "structure_in_HSE06": {"point_group_within_0.04_Å": "3m", "in_words": "One Se has 3 Si at 2.47 Å and 1 Al at 2.58 Å, and lies on a site of Si, which in the perfect crystal has 4 neighbours at a mean 2.35 Å. One Al has 3 Si at 2.40 Å and 1 Se at 2.58 Å, and lies on a site of Si, which in the perfect crystal has 4 neighbours at a mean 2.35 Å.", "nearest_atoms_Å": ["Al -0.74 0.74 0.74", "Se 0.74 -0.74 -0.74", "Si 0.77 2.07 2.07", "Si -2.07 2.07 -0.77", "Si -2.07 -0.77 2.07", "Si -0.73 -2.14 -2.14", "Si 2.14 0.73 -2.14", "Si 2.14 -2.14 0.73"]}, "Bader_charges_and_volumes_in_HSE06": "Se -1.20 e and 30.0 Å³; Al +1.94 e and 8.0 Å³", "elastic_dipole_eV": {"HSE06": [5.7, 5.7, 5.7, -0.4, 0.4, 0.4], "DD-r²SCAN": [5.7, 5.7, 5.7, -0.4, 0.4, 0.4], "r²SCAN": [5.8, 5.8, 5.8, -0.5, 0.5, 0.5]}, "relaxation_volume_Å3": {"HSE06": 9.3, "DD-r²SCAN": 9.3, "r²SCAN": 9.5}, "relaxation_volume_with_the_Fermi_level_at_the_conduction_band_Å3": {"HSE06": 6.5, "DD-r²SCAN": 6.6, "r²SCAN": 6.7}, "slopes_of_the_formation_energy": {"meV_per_%_of_biaxial_strain": {"(0 0 1), (0 1 0), (1 0 0)": {"HSE06": -72, "DD-r²SCAN": -73, "r²SCAN": -73}}, "meV_per_%_of_strain_under_uniaxial_stress": {"[1 1 0], [1 0 1], [0 1 -1]": {"HSE06": -38, "DD-r²SCAN": -39, "r²SCAN": -39}, "[1 -1 0], [1 0 -1], [0 1 1]": {"HSE06": -29, "DD-r²SCAN": -29, "r²SCAN": -29}}}}, {"charge": 0, "net_spin_μB": 1, "structure_in_HSE06": {"point_group_within_0.04_Å": "3m", "in_words": "One Al has 3 Si at 2.41 Å and 1 Se at 2.55 Å, and lies on a site of Si, which in the perfect crystal has 4 neighbours at a mean 2.35 Å. One Se has 3 Si at 2.50 Å and 1 Al at 2.55 Å, and lies on a site of Si, which in the perfect crystal has 4 neighbours at a mean 2.35 Å. The largest moments, in μB, are 0.11 on Si, 0.11 on Si and 0.10 on Si.", "nearest_atoms_Å": ["Se 0.74 0.74 -0.74", "Al -0.74 -0.74 0.74", "Si 0.72 -2.09 2.09", "Si -2.09 0.72 2.09", "Si -2.09 -2.09 -0.72", "Si 2.12 2.12 0.82", "Si 2.12 -0.82 -2.12", "Si -0.82 2.12 -2.12"]}, "Bader_charges_and_volumes_in_HSE06": "Al +1.95 e and 7.9 Å³; Se -1.11 e and 29.7 Å³", "elastic_dipole_eV": {"HSE06": [5.2, 5.2, 5.2, 1.7, 1.7, -1.7], "DD-r²SCAN": [5.4, 5.4, 5.4, 1.8, 1.8, -1.8], "r²SCAN": [5.3, 5.3, 5.3, 1.7, 1.7, -1.7]}, "relaxation_volume_Å3": {"HSE06": 8.6, "DD-r²SCAN": 8.8, "r²SCAN": 8.8}, "slopes_of_the_formation_energy": {"meV_per_%_of_biaxial_strain": {"(0 0 1), (0 1 0), (1 0 0)": {"HSE06": -66, "DD-r²SCAN": -68, "r²SCAN": -67}}, "meV_per_%_of_strain_under_uniaxial_stress": {"[1 1 0], [1 0 -1], [0 1 -1]": {"HSE06": -13, "DD-r²SCAN": -13, "r²SCAN": -13}, "[1 -1 0], [0 1 1], [1 0 1]": {"HSE06": -49, "DD-r²SCAN": -51, "r²SCAN": -50}}}}], "levels": [{"transition": "(+1/0)", "above_the_valence_band_eV": {"HSE06": 0.91, "DD-r²SCAN": 0.82, "r²SCAN": 0.58}, "growth_of_its_distance_from_the_valence_band_meV_per_GPa": {"HSE06": -5, "DD-r²SCAN": -3, "r²SCAN": -5}, "growth_of_its_distance_from_the_conduction_band_meV_per_GPa": {"HSE06": -13, "DD-r²SCAN": -14, "r²SCAN": -13}}], "agreement_of_the_methods": "Each of the defect's volumes and slopes has 3 methods. Of the 11 that aren't close to zero, they agree on every sign, and their range is a median 3% of the largest size. They agree on the order of the charges' volumes.", "series_in_HSE06": {"hydrostatic_pressure": {"volume_change_%": [-1.5, 0.0, 1.5], "pressure_GPa": [1.52, 0.0, -1.42], "band_gap_eV": [1.109, 1.136, 1.162], "charge_+1": {"change_in_formation_energy_meV": [86, 0, -85], "the_same_at_the_conduction_band_meV": [59, 0, -59], "mean_distance_from_Se_to_its_3_nearest_Si_Å": [2.453, 2.467, 2.481], "mean_distance_from_Al_to_its_3_nearest_Si_Å": [2.393, 2.404, 2.415]}, "charge_0": {"change_in_formation_energy_meV": [78, 0, -79], "mean_distance_from_Al_to_its_3_nearest_Si_Å": [2.396, 2.407, 2.419], "mean_distance_from_Se_to_its_3_nearest_Si_Å": [2.483, 2.499, 2.514]}, "(+1/0)_above_the_valence_band_eV": [0.904, 0.912, 0.918]}, "biaxial_strain_on_(0 0 1)_unless_another_is_named": {"strain_%": [-2.0, -1.0, 0.0, 1.0, 2.0], "stress_GPa": [-3.92, -1.9, 0.0, 1.8, 3.49], "volume_change_per_unit_strain": 1.26, "band_gap_eV": [0.89, 1.015, 1.136, 0.965, 0.799], "rise_of_the_valence_top_beyond_its_mean_slope_meV": [97, 46, 0, 86, 169], "what_spin–orbit_coupling_would_add_to_that_rise_meV": [0, 0, 0, -14, -16], "charge_+1": {"change_in_formation_energy_meV": [226, 114, 0, 11, 13], "the_same_at_the_conduction_band_meV": [-20, -7, 0, -160, -324], "mean_distance_from_Se_to_its_3_nearest_Si_Å": [2.443, 2.455, 2.467, 2.479, 2.491], "mean_distance_from_Al_to_its_3_nearest_Si_Å": [2.386, 2.394, 2.404, 2.413, 2.423]}, "charge_0": {"change_in_formation_energy_meV": [89, 55, 0, -78, -179], "mean_distance_from_Al_to_its_3_nearest_Si_Å": [2.389, 2.398, 2.407, 2.417, 2.427], "mean_distance_from_Se_to_its_3_nearest_Si_Å": [2.47, 2.485, 2.499, 2.51, 2.519]}, "(+1/0)_above_the_valence_band_eV": [0.775, 0.852, 0.912, 0.823, 0.72]}, "uniaxial_stress_along_[1 1 0]_unless_another_is_named": {"strain_%": [-1.0, 0.0, 1.0], "stress_GPa": [-1.76, 0.0, 1.7], "volume_change_per_unit_strain": 0.59, "band_gap_eV": [1.027, 1.136, 1.048], "rise_of_the_valence_top_beyond_its_mean_slope_meV": [74, 0, 40], "what_spin–orbit_coupling_would_add_to_that_rise_meV": [-13, 0, -5], "charge_+1": {"direction": ["[1 -1 0]", null, "[1 1 0]"], "change_in_formation_energy_meV": [101, 0, 0], "the_same_at_the_conduction_band_meV": [-8, 0, -88], "mean_distance_from_Se_to_its_3_nearest_Si_Å": [2.464, 2.467, 2.475], "mean_distance_from_Al_to_its_3_nearest_Si_Å": [2.401, 2.404, 2.41]}, "charge_0": {"direction": ["[1 1 0]", null, "[1 -1 0]"], "change_in_formation_energy_meV": [9, 0, -61], "mean_distance_from_Al_to_its_3_nearest_Si_Å": [2.405, 2.407, 2.414], "mean_distance_from_Se_to_its_3_nearest_Si_Å": [2.495, 2.499, 2.505]}, "(+1/0)_above_the_valence_band_eV": [0.82, 0.912, 0.851]}}, "run_times": ["HSE06 relaxation and search for lower states of the perfect supercell, in the DFT code (256 atoms): 30 s on one H200.", "HSE06 relaxation and search for lower states, in the DFT code, 2 runs (256 atoms): 42 to 53 s each on one H100.", "HSE06 relaxations and searches for lower states under strain of the perfect supercell, in the DFT code, 2 runs (256 atoms): 59 to 105 s each on one H100.", "HSE06 relaxations and searches for lower states under strain of the perfect supercell, in the DFT code, 2 runs (256 atoms): 61 to 65 s each on one H200.", "HSE06 relaxations and searches for lower states under strain, in the DFT code, 2 runs (256 atoms): 286 to 297 s each on one H100.", "DD-r²SCAN relaxation and search for lower states of the perfect supercell, in the DFT code (256 atoms): 47 s on one H200.", "DD-r²SCAN relaxation and search for lower states, in the DFT code, 2 runs (256 atoms): 54 to 74 s each on one H100.", "r²SCAN relaxation and search for lower states of the perfect supercell, in the DFT code (256 atoms): 158 s on 16 vCPUs (AMD EPYC).", "r²SCAN relaxation and search for lower states, in the DFT code, 2 runs (256 atoms): 260 to 643 s each on 16 vCPUs (AMD EPYC 9755)."]}